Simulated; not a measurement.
{"formula": "MnRu4Al3", "space_group": "P4/mmm", "property": "plasma frequency and Fermi velocity", "method": {"name": "r²SCAN", "program": "The DFT code and BoltzTraP2 26.3.1", "known_error": "In our tests on 28 metals, its plasma frequencies missed the measured ones by 13% in the median and were mostly too high, most of all in the magnets Fe and FeSn, at 1.7 and 2.6 times the measured."}, "notes": ["BoltzTraP2 interpolated the bands from 2944 irreducible k-points. The sums over the Fermi surface are at 300 K, without spin–orbit coupling, averaged over magnetic domains. The plasma frequency is Drude's, unscreened. All electrons are taken to have one mean free path λ, which isn't calculated. Correlations that make electrons heavier are left out.", "These are the figures of the magnetic order that is given, and can change much with that order.", "The remaining notes are on the crystal's structure and ground state.", "r²SCAN can give a metal moments that are too large, or that the real one lacks, and can choose the wrong order."], "structure": {"cell": {"a": 4.207, "c": 5.962}, "sites": [["Mn", "1a", 0, 0, 0], ["Ru", "4i", 0, 0.5, 0.2486], ["Al", "1b", 0, 0, 0.5], ["Al", "1c", 0.5, 0.5, 0], ["Al", "1d", 0.5, 0.5, 0.5]], "relaxed_in": "r²SCAN", "starting_structure": "a guess, made by putting other elements into another crystal's structure, and relaxing or resizing it with learned potentials"}, "values": {"plasma_frequency_eV": 4.2, "rms_fermi_velocity_1e5_m_per_s": 4.01, "resistivity_times_mean_free_path_1e-16_ohm_m2": 12.6, "lowest_plasma_frequency_eV": 4.1, "highest_plasma_frequency_eV": 4.24, "resistivity_times_mean_free_path_along_best_axis_1e-16_ohm_m2": 12.0, "resistivity_times_mean_free_path_along_worst_axis_1e-16_ohm_m2": 12.9}, "ground_state": {"method": "r²SCAN", "program": "dft", "energy_above_hull_meV_per_atom": 0, "magnetic_order": "antiferromagnetic"}, "notes_on_the_results": {"notes": ["The plasma frequency is 4.24 eV in the ab plane and 4.10 along c, with a root mean square of 4.20. On their own k-mesh, these sums have 0.55 states per eV and atom at the Fermi level.", "The resistivity times λ is 12.9 × 10⁻¹⁶ Ω m² in the ab plane and 12.0 along c, with a harmonic mean of 12.6."]}, "run_times": {"this_property": ["r²SCAN single point with band energies, 17 runs (16 atoms, 420 k-points, spin-polarised): from 26 s (bands at 80 k-points) to 69 s (bands at 320 k-points) on 16 vCPUs (AMD EPYC), summing to 13 min.", "BoltzTraP2, band interpolation and Boltzmann transport, 5 runs (16 atoms, 22 bands): from 7 s (432 irreducible k-points) to 62 s (2,944 irreducible k-points) on 4 vCPUs (AMD EPYC), summing to 1.7 min.", "Together these used 3.7 vCPU-hours."]}}